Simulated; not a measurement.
{"series": "On amorphous ZrF₄, one Zr atom takes one py after another", "what_changes": "their number", "about": "These values are gathered from the members' own records, and the series may have further members that aren't given here. A pair of members is compared in the methods that have both. The methods disagree on it if two put it in opposite orders, each by more than any stated margin, and it's otherwise too close to tell if one is within that margin. Signs are counted likewise. A percentage is null where the mean size is within the margin. Agreement between methods doesn't show that they're right.", "quantities": [{"quantity": "the energy to take up the last ligand, in eV", "methods_and_checks": ["A model of a step in thermal atomic layer etching. Materials and reagents are varied systematically, so this pair needn't be a known or workable etch. Each value is the energy of its equation's right side less the left, so a large positive one is a very unfavourable step. What isn't in square brackets is a gas. Each gas is the one written molecule, though some would condense or form dimers, as those of Al and Ga do strongly. Plane-wave PAW DFT, with no zero-point terms. Learned potentials proposed the structures, r²SCAN+rVV10 converged them, and any other method is a single point on those. RPBE has no dispersion term, so can put a state that dispersion binds, as it does a large adsorbed molecule, far too high. This sort of step hasn't been checked against measurements on surfaces. With two or more ligands on the atom, one search alone can miss a far lower form. "], "members": [{"member": "1", "note": "[surface] + pyridine → [Zr with 1 py]. py is pyridine. Its own record lists a doubt.", "r²SCAN+rVV10": -1.63, "HSE06-D3(BJ)": -1.52, "rev-vdW-DF2": -1.39, "RPBE": -0.42, "ωB97M-V": -1.6}, {"member": "2", "note": "[Zr with 1 py] + pyridine → [Zr with 2 py]. py is pyridine. Its own record lists a doubt.", "r²SCAN+rVV10": -1.53, "HSE06-D3(BJ)": -1.61, "rev-vdW-DF2": -1.37, "RPBE": -0.41, "ωB97M-V": -1.56}], "agreement": {"margin": 0.03, "all methods but RPBE": {"on_each_member's_sign": {"agree": 2, "disagree": 0}, "on_each_pair's_order": {"agree": 0, "disagree": 1}}, "all methods": {"on_each_member's_sign": {"agree": 2, "disagree": 0}, "on_each_pair's_order": {"agree": 0, "disagree": 1}}, "HSE06-D3(BJ) against r²SCAN+rVV10": {"on_each_member's_sign": {"agree": 2, "disagree": 0}, "on_each_pair's_order": {"agree": 0, "disagree": 1}, "mean_difference": 0.015, "mean_absolute_difference_as_percent_of_the_mean_size": 6.0, "mean_absolute_difference_in_changes_between_members_as_percent_of_their_mean_size": 190.0}, "rev-vdW-DF2 against r²SCAN+rVV10": {"on_each_member's_sign": {"agree": 2, "disagree": 0}, "on_each_pair's_order": {"agree": 0, "disagree": 0, "too_close_to_tell": 1}, "mean_difference": 0.2, "mean_absolute_difference_as_percent_of_the_mean_size": 12.7, "mean_absolute_difference_in_changes_between_members_as_percent_of_their_mean_size": 80.0}, "ωB97M-V against r²SCAN+rVV10": {"on_each_member's_sign": {"agree": 2, "disagree": 0}, "on_each_pair's_order": {"agree": 1, "disagree": 0}, "mean_difference": 0.0, "mean_absolute_difference_as_percent_of_the_mean_size": 1.9, "mean_absolute_difference_in_changes_between_members_as_percent_of_their_mean_size": 60.0}, "RPBE against r²SCAN+rVV10": {"on_each_member's_sign": {"agree": 2, "disagree": 0}, "on_each_pair's_order": {"agree": 0, "disagree": 0, "too_close_to_tell": 1}, "mean_difference": 1.17, "mean_absolute_difference_as_percent_of_the_mean_size": 73.7, "mean_absolute_difference_in_changes_between_members_as_percent_of_their_mean_size": 90.0}}}, {"quantity": "the energy for the atom to leave with its ligands, in eV", "methods_and_checks": ["A model of a step in thermal atomic layer etching. Materials and reagents are varied systematically, so this pair needn't be a known or workable etch. Each value is the energy of its equation's right side less the left, so a large positive one is a very unfavourable step. What isn't in square brackets is a gas. Each gas is the one written molecule, though some would condense or form dimers, as those of Al and Ga do strongly. Plane-wave PAW DFT, with no zero-point terms. Learned potentials proposed the structures, r²SCAN+rVV10 converged them, and any other method is a single point on those. RPBE has no dispersion term, so can put a state that dispersion binds, as it does a large adsorbed molecule, far too high. This sort of step hasn't been checked against measurements on surfaces. With two or more ligands on the atom, one search alone can miss a far lower form. "], "members": [{"member": "1", "note": "[Zr with 1 py] → [vacancy] + ZrF₄(py). Its own record lists a doubt.", "r²SCAN+rVV10": 3.47, "HSE06-D3(BJ)": 3.19, "rev-vdW-DF2": 2.78, "ωB97M-V": 3.45}, {"member": "2", "note": "[Zr with 2 py] → [vacancy] + ZrF₄(py)₂. Its own record lists a doubt.", "r²SCAN+rVV10": 3.97, "HSE06-D3(BJ)": 3.84, "rev-vdW-DF2": 3.24, "ωB97M-V": 3.97}]}, {"quantity": "the energy of the whole removal from this site, in eV", "methods_and_checks": ["A model of a step in thermal atomic layer etching. Materials and reagents are varied systematically, so this pair needn't be a known or workable etch. Each value is the energy of its equation's right side less the left, so a large positive one is a very unfavourable step. What isn't in square brackets is a gas. Each gas is the one written molecule, though some would condense or form dimers, as those of Al and Ga do strongly. Plane-wave PAW DFT, with no zero-point terms. Learned potentials proposed the structures, r²SCAN+rVV10 converged them, and any other method is a single point on those. RPBE has no dispersion term, so can put a state that dispersion binds, as it does a large adsorbed molecule, far too high. This sort of step hasn't been checked against measurements on surfaces. With two or more ligands on the atom, one search alone can miss a far lower form. "], "members": [{"member": "1", "note": "[surface] + pyridine → [vacancy] + ZrF₄(py). Its own record lists a doubt.", "r²SCAN+rVV10": 1.84, "HSE06-D3(BJ)": 1.67, "rev-vdW-DF2": 1.39, "ωB97M-V": 1.85}, {"member": "2", "note": "[surface] + 2 pyridine → [vacancy] + ZrF₄(py)₂. Its own record lists a doubt.", "r²SCAN+rVV10": 0.82, "ωB97M-V": 0.81}]}]}